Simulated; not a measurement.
{"series": "Sn at the Σ5 (310)[001] symmetric tilt boundary of bcc metals", "what_changes": "the host", "about": "These values are gathered from the members' own records, and the series may have further members that aren't given here. A pair of members is compared in the methods that have both. The methods disagree on it if two put it in opposite orders, each by more than any stated margin, and it's otherwise too close to tell if one is within that margin. Signs are counted likewise. A percentage is null where the mean size is within the margin. Agreement between methods doesn't show that they're right.", "quantities": [{"quantity": "segregation energy, in eV: the guest's lowest form at the boundary less its lowest in the bulk, so negative where it's bound", "methods_and_checks": ["r²SCAN relaxations, from a learned potential's search, with the other methods as single points on those structures, scaled to their own lattices. They're at 0 K, with one guest in a small periodic cell. In our tests on 14 cases in metals, twice the area moved the lowest segregation energy by 0.04 eV on average (6% of the mean size, and at most 0.20 eV), and the change in the work of separation by 0.05 eV on average (5% of the mean size, and at most 0.39 eV). Harder searches on other potentials found a form over 0.05 eV lower, in the bulk or at the boundary, in none of 40 random cases, and on the faces in 1 of 40. This sort missed its lab check, of segregation energies in metals. Differences between guests' enthalpies in one metal were off by 0.43 eV, or 139% of their measured size. The median of three of our higher-energy boundaries stood for a polycrystal. Ours is the lowest site's energy at 0 K, while a measurement is made hot, and averages over many sites."], "members": [{"member": "Mo", "r²SCAN": -0.65, "PBEsol": -0.65, "RPBE": -0.67}, {"member": "W", "r²SCAN": -1.03, "PBEsol": -1.02, "RPBE": -1.02}], "agreement": {"margin": 0.05, "all methods": {"on_each_member's_sign": {"agree": 2, "disagree": 0}, "on_each_pair's_order": {"agree": 1, "disagree": 0}}, "PBEsol against r²SCAN": {"on_each_member's_sign": {"agree": 2, "disagree": 0}, "on_each_pair's_order": {"agree": 1, "disagree": 0}, "mean_difference": 0.005, "mean_absolute_difference_as_percent_of_the_mean_size": 0.6, "mean_absolute_difference_in_changes_between_members_as_percent_of_their_mean_size": 2.6}, "RPBE against r²SCAN": {"on_each_member's_sign": {"agree": 2, "disagree": 0}, "on_each_pair's_order": {"agree": 1, "disagree": 0}, "mean_difference": -0.005, "mean_absolute_difference_as_percent_of_the_mean_size": 1.8, "mean_absolute_difference_in_changes_between_members_as_percent_of_their_mean_size": 7.9}}}, {"quantity": "change in the ideal work of separation, in eV for each guest, when the boundary is parted into two free faces, with the guest in its lowest form on or just under either face", "methods_and_checks": ["r²SCAN relaxations, from a learned potential's search, with the other methods as single points on those structures, scaled to their own lattices. They're at 0 K, with one guest in a small periodic cell. In our tests on 14 cases in metals, twice the area moved the lowest segregation energy by 0.04 eV on average (6% of the mean size, and at most 0.20 eV), and the change in the work of separation by 0.05 eV on average (5% of the mean size, and at most 0.39 eV). Harder searches on other potentials found a form over 0.05 eV lower, in the bulk or at the boundary, in none of 40 random cases, and on the faces in 1 of 40. This sort passed its lab check, of the sign of a guest's effect on cohesion in metals. Most of those measurements are loose, and the size of the change is unchecked."], "members": [{"member": "Mo", "r²SCAN": -2.23, "PBEsol": -2.18, "RPBE": -2.12}, {"member": "W", "r²SCAN": -2.99, "PBEsol": -2.86, "RPBE": -2.84}], "agreement": {"margin": 0.05, "all methods": {"on_each_member's_sign": {"agree": 2, "disagree": 0}, "on_each_pair's_order": {"agree": 1, "disagree": 0}}, "PBEsol against r²SCAN": {"on_each_member's_sign": {"agree": 2, "disagree": 0}, "on_each_pair's_order": {"agree": 1, "disagree": 0}, "mean_difference": 0.09, "mean_absolute_difference_as_percent_of_the_mean_size": 3.4, "mean_absolute_difference_in_changes_between_members_as_percent_of_their_mean_size": 10.5}, "RPBE against r²SCAN": {"on_each_member's_sign": {"agree": 2, "disagree": 0}, "on_each_pair's_order": {"agree": 1, "disagree": 0}, "mean_difference": 0.13, "mean_absolute_difference_as_percent_of_the_mean_size": 5.0, "mean_absolute_difference_in_changes_between_members_as_percent_of_their_mean_size": 5.3}}}]}